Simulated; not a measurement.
{"material": "P2₁/m HfSe₃(001) on P4₂/mnm SnO₂(100)", "family": "junctions of semiconductors and insulators", "design": {"substrate": "SnO2", "film": "HfSe3", "fit": 1}, "method": "One abrupt interface between two stoichiometric slabs in vacuum, at 0 K, with the film strained to the substrate. Indices are on the axes of each space group's standard setting. Each crystal was relaxed beforehand in r²SCAN+rVV10 in VASP. The learned potential PET-MAD ranked its faces and endings, and with D3 chose the arrangement, and but for magnetic metals and some other magnets set the film's thinning and inner displacements and each slab's far face, which DFT holds as they are. r²SCAN+rVV10 in our DFT code (PAW, 480 eV, dipole correction) relaxed up to 6 Å on each side of the interface, and the same atoms of each slab alone, for up to three pairs of endings. The values are those of the pair with the highest work of separation less the cost of its two cuts, which is the potential's less what the bare slabs gain in DFT. Band edges are those of the unstrained bulk crystals in HSE06, plus any spin–orbit shift from r²SCAN in VASP, lined up by the atoms' potentials in each slab's middle, and followed to the interface along any field there.", "check_against_measurements": {"summary": "The valence offsets were compared with published measurements on 103 pairs, whatever face was measured, and the conduction offsets on 40, many of them derived from measured gaps. They were 0.91 and 0.93 eV off (root mean square). Half of the valence offsets were within 0.38 eV, but 19 missed by over 1 eV, and the worst by 3.9 eV. Sorted afterwards, those with a face that is said to be made neutral by a partly filled plane, or with a warning of a field, did no better than predicting no change, and those with a gap of over 6 eV were about 1.2 eV off. The work and the dipole are unchecked. About a fifth of the library was added after this comparison: most of its magnets, ordered alloys and semimetals, every crystal of over 24 atoms, and those with Pr, Nd or a noble gas.", "properties": {"valence offset": {"bar": "missed, with a mean error in a change of 0.92 eV, against a bar of 0.35 and 1.76 for predicting no change", "least_change_taken_as_resolved": "0.95 eV"}, "conduction offset": {"bar": "missed, with a mean error in a change of 0.70 eV, against a bar of 0.35 and 1.42 for predicting no change", "least_change_taken_as_resolved": "0.95 eV"}}}, "warnings": ["Nothing tests how far the two crystals would react in time, or whether this interface could be grown. Other faces, endings or oxygen contents can give very different values."], "caution": "Some of these results are doubtful; see the notes after them.", "substrate": {"formula": "SnO2", "space_group": "P4_2/mnm", "lattice_lengths_A": [4.752, 4.752, 3.205], "face": "(100)", "cells_in_the_ending": 1, "outer_planes_before_relaxing": "O, Sn at 0.9 Å, O at 1.8 Å, O at 2.4 Å", "on_the_relaxed_bare_face": "each element's outermost atom lies at a depth of 0.0 Å for O and 1.0 Å for Sn", "hse06_gap_eV": 2.85, "r2scan_rvv10_gap_without_spin_orbit_coupling_eV": 1.75, "spin_orbit_coupling_included": true, "bare_ionisation_energy_eV": 9.29, "bare_electron_affinity_eV": 6.44}, "film": {"formula": "HfSe3", "space_group": "P2_1/m", "lattice_lengths_A": [5.377, 3.723, 9.495], "face": "(001)", "cells_in_the_ending": 1, "outer_planes_before_relaxing": "Se₂, Hf at 1.6 Å, Se at 2.6 Å", "on_the_relaxed_bare_face": "each element's outermost atom lies at a depth of 0.0 Å for Se and 1.6 Å for Hf", "note": "The lattice lengths are the unstrained crystal's, and the bare levels the strained film's.", "hse06_gap_eV": 0.83, "r2scan_rvv10_gap_without_spin_orbit_coupling_eV": 0.45, "spin_orbit_coupling_included": true, "bare_ionisation_energy_eV": 5.67, "bare_electron_affinity_eV": 4.84}, "fit": "3 cells of HfSe₃(001) on 4 of SnO₂(100), with [1-10] along [001], in 60.9 Å² and 168 atoms; the film is strained by +3.7% and −2.1% in the plane and −0.1% along its normal", "values": {"valence_offset_eV": 3.11, "conduction_offset_eV": 1.08, "work_of_separation_J_per_m2": 0.26, "shortest_distance_across_A": 3.13, "interface_dipole_eV": -0.51, "alignment": "a broken gap (type III), with the lower conduction edge in SnO₂ and the higher valence edge in HfSe₃"}, "standard_errors": {"valence_offset_eV": 0.2, "conduction_offset_eV": 0.2, "interface_dipole_eV": 0.2}, "definitions": {"valence_offset_eV": "The film's valence edge less the substrate's.", "conduction_offset_eV": "The film's conduction edge less the substrate's.", "work_of_separation_J_per_m2": "The energy to part the interface into two relaxed slabs, with the film still strained.", "shortest_distance_across_A": "The shortest distance between an atom of the substrate and one of the film.", "interface_dipole_eV": "How far joining raises the film's levels against the substrate's, from where a common vacuum level puts them.", "standard_errors": "Rough allowances for tied endings, a field in a slab, charge in r²SCAN's bands or a semimetal's gap on the k-mesh. They aren't statistical, and leave out the method's own error."}, "search": ["the learned potential PET-MAD, with D3's dispersion, relaxed 32 placings, and has a work of separation of 0.31 J/m² for this one", "SnO₂ ends, before relaxing and in one cell of its face, in O, Sn at 0.9 Å, O at 1.8 Å, O at 2.4 Å", "HfSe₃ ends, before relaxing and in one cell of its face, in Se₂, Hf at 1.6 Å, Se at 2.6 Å"], "other_endings": [], "bonding": "shortest distance across 3.13 Å (Se–O, the film's atom first); contacts within 1.17 times their covalent radii and 0.7 Å of both atoms' shortest: none", "structure": {"cell_A": [[6.41, 0.0, 0.0], [0.0, 9.504, 0.0], [0.0, 0.0, 60.48]], "symbols": "O Sn O O Sn O O Sn O O Sn O O Sn O O Sn O O Sn O O Sn O O Sn O O Sn O O Sn O O Sn O O Sn O O Sn O O Sn O O Sn O O Sn O O Sn O O Sn O O Sn O O Sn O O Sn O O Sn O O Sn O O Sn O O Sn O O Sn O O Sn O O Sn O O Sn O O Sn O O Sn O Se Se Hf Se Se Hf Se Se Se Se Hf Se Se Hf Se Se Se Se Hf Se Se Hf Se Se Se Se Hf Se Se Hf Se Se Se Se Hf Se Se Hf Se Se Se Se Hf Se Se Hf Se Se Se Se Hf Se Se Hf Se Se Se Se Hf Se Se Hf Se Se Se Se Hf Se Se Hf Se Se", "substrate_atoms": 96, "positions_from_the_learned_potential_A": [[6.41, 1.73, 6.96], [1.6, 2.32, 7.99], [0.0, 3.43, 8.85], [1.6, 0.97, 9.51], [6.41, 0.01, 10.4], [1.6, 3.82, 11.3], [0.0, 1.45, 11.86], [1.6, 2.38, 12.77], [0.0, 3.3, 13.69], [1.6, 0.92, 14.22], [0.0, 0.0, 15.14], [1.6, 3.83, 16.07], [0.0, 1.45, 16.6], [1.6, 2.38, 17.52], [0.0, 3.3, 18.44], [1.6, 0.92, 18.97], [0.0, 0.0, 19.9], [1.6, 3.84, 20.82], [6.41, 1.44, 21.37], [1.6, 2.38, 22.26], [0.0, 3.33, 23.18], [1.6, 1.05, 23.81], [0.0, 9.46, 24.66], [1.6, 4.16, 25.75], [6.41, 6.48, 6.96], [1.6, 7.07, 7.99], [0.0, 8.18, 8.85], [1.6, 5.72, 9.51], [6.41, 4.76, 10.4], [1.6, 8.57, 11.3], [0.0, 6.2, 11.86], [1.6, 7.13, 12.77], [0.0, 8.05, 13.69], [1.6, 5.68, 14.22], [0.0, 4.75, 15.14], [1.6, 8.58, 16.07], [0.0, 6.2, 16.6], [1.6, 7.13, 17.52], [0.0, 8.05, 18.44], [1.6, 5.68, 18.97], [0.0, 4.75, 19.9], [1.6, 8.59, 20.83], [0.0, 6.19, 21.38], [1.6, 7.13, 22.26], [0.0, 8.08, 23.19], [1.6, 5.79, 23.81], [6.41, 4.7, 24.66], [1.61, 8.92, 25.74], [3.2, 1.73, 6.96], [4.81, 2.32, 7.99], [3.2, 3.43, 8.85], [4.81, 0.97, 9.51], [3.2, 0.01, 10.4], [4.81, 3.82, 11.3], [3.2, 1.45, 11.86], [4.81, 2.38, 12.77], [3.2, 3.3, 13.69], [4.81, 0.92, 14.22], [3.2, 0.0, 15.14], [4.81, 3.83, 16.07], [3.2, 1.45, 16.6], [4.81, 2.38, 17.52], [3.2, 3.3, 18.44], [4.81, 0.92, 18.97], [3.2, 0.0, 19.9], [4.81, 3.84, 20.82], [3.21, 1.44, 21.37], [4.81, 2.38, 22.26], [3.2, 3.33, 23.18], [4.81, 1.05, 23.81], [3.21, 9.46, 24.66], [4.8, 4.11, 25.73], [3.2, 6.48, 6.96], [4.81, 7.07, 7.99], [3.2, 8.18, 8.85], [4.81, 5.72, 9.51], [3.2, 4.76, 10.4], [4.81, 8.57, 11.3], [3.2, 6.2, 11.86], [4.81, 7.13, 12.77], [3.2, 8.05, 13.69], [4.81, 5.68, 14.22], [3.2, 4.75, 15.14], [4.81, 8.58, 16.07], [3.2, 6.2, 16.6], [4.81, 7.13, 17.52], [3.2, 8.05, 18.44], [4.81, 5.68, 18.97], [3.2, 4.75, 19.9], [4.81, 8.59, 20.83], [3.21, 6.19, 21.38], [4.81, 7.13, 22.27], [3.21, 8.08, 23.18], [4.81, 5.8, 23.82], [3.21, 4.7, 24.66], [4.81, 8.89, 25.74], [1.28, 1.02, 53.51], [5.38, 2.88, 53.52], [5.47, 5.11, 51.93], [1.2, 3.52, 50.91], [4.4, 3.52, 49.98], [0.13, 1.94, 48.97], [0.2, 4.13, 47.38], [2.2, 2.92, 47.37], [4.38, 3.41, 44.11], [6.38, 2.19, 44.11], [0.04, 4.38, 42.51], [2.18, 2.79, 41.51], [5.38, 2.8, 40.56], [1.11, 1.21, 39.56], [1.17, 3.41, 37.97], [5.31, 5.36, 37.96], [5.36, 2.69, 34.7], [0.95, 1.46, 34.7], [1.02, 3.65, 33.1], [5.29, 5.23, 32.1], [6.36, 2.07, 31.15], [4.23, 3.65, 30.12], [2.17, 2.73, 28.59], [6.28, 4.61, 28.57], [3.42, 4.19, 53.51], [1.1, 6.04, 53.52], [1.19, 8.28, 51.93], [3.33, 6.69, 50.91], [0.13, 6.69, 49.98], [2.26, 5.1, 48.97], [2.33, 7.3, 47.38], [4.33, 6.08, 47.37], [0.11, 6.58, 44.11], [2.11, 5.36, 44.11], [2.18, 7.54, 42.51], [4.32, 5.96, 41.51], [1.11, 5.96, 40.56], [3.24, 4.38, 39.56], [3.31, 6.57, 37.97], [1.04, 8.53, 37.96], [1.09, 5.86, 34.7], [3.09, 4.63, 34.7], [3.16, 6.82, 33.1], [1.02, 8.41, 32.11], [2.09, 5.23, 31.16], [6.36, 6.82, 30.15], [4.32, 5.89, 28.55], [2.0, 7.74, 28.62], [5.56, 7.35, 53.51], [3.24, 9.21, 53.52], [3.33, 1.94, 51.93], [5.47, 0.35, 50.91], [2.26, 0.35, 49.98], [4.4, 8.27, 48.97], [4.47, 0.96, 47.38], [0.06, 9.25, 47.37], [2.25, 0.25, 44.11], [4.24, 8.52, 44.11], [4.32, 1.21, 42.51], [0.04, 9.13, 41.51], [3.25, 9.13, 40.56], [5.38, 7.55, 39.56], [5.45, 0.24, 37.97], [3.18, 2.19, 37.96], [3.23, 9.02, 34.7], [5.22, 7.8, 34.7], [5.29, 0.48, 33.1], [3.17, 2.07, 32.1], [4.23, 8.41, 31.16], [2.09, 0.49, 30.13], [0.05, 9.05, 28.58], [4.12, 1.43, 28.51]], "relaxed_positions_A": [[6.41, 1.73, 6.96], [1.6, 2.32, 7.99], [0.0, 3.43, 8.85], [1.6, 0.97, 9.51], [6.41, 0.01, 10.4], [1.6, 3.82, 11.3], [0.0, 1.45, 11.86], [1.6, 2.38, 12.77], [0.0, 3.3, 13.69], [1.6, 0.92, 14.22], [0.0, 0.0, 15.14], [1.6, 3.83, 16.07], [0.0, 1.45, 16.6], [1.6, 2.38, 17.52], [0.0, 3.3, 18.44], [1.6, 0.92, 18.97], [0.0, 0.0, 19.9], [1.6, 3.82, 20.81], [6.41, 1.44, 21.36], [1.6, 2.38, 22.26], [0.0, 3.36, 23.15], [1.6, 1.06, 23.81], [-0.0, 9.45, 24.66], [1.61, 4.09, 25.7], [6.41, 6.48, 6.96], [1.6, 7.07, 7.99], [0.0, 8.18, 8.85], [1.6, 5.72, 9.51], [6.41, 4.76, 10.4], [1.6, 8.57, 11.3], [0.0, 6.2, 11.86], [1.6, 7.13, 12.77], [0.0, 8.05, 13.69], [1.6, 5.68, 14.22], [0.0, 4.75, 15.14], [1.6, 8.58, 16.07], [0.0, 6.2, 16.6], [1.6, 7.13, 17.52], [0.0, 8.05, 18.44], [1.6, 5.68, 18.97], [0.0, 4.75, 19.9], [1.6, 8.57, 20.81], [-0.0, 6.19, 21.37], [1.6, 7.13, 22.27], [0.0, 8.11, 23.15], [1.6, 5.81, 23.81], [6.41, 4.69, 24.67], [1.6, 8.84, 25.69], [3.2, 1.73, 6.96], [4.81, 2.32, 7.99], [3.2, 3.43, 8.85], [4.81, 0.97, 9.51], [3.2, 0.01, 10.4], [4.81, 3.82, 11.3], [3.2, 1.45, 11.86], [4.81, 2.38, 12.77], [3.2, 3.3, 13.69], [4.81, 0.92, 14.22], [3.2, 0.0, 15.14], [4.81, 3.83, 16.07], [3.2, 1.45, 16.6], [4.81, 2.38, 17.52], [3.2, 3.3, 18.44], [4.81, 0.92, 18.97], [3.2, 0.0, 19.9], [4.81, 3.82, 20.81], [3.21, 1.44, 21.36], [4.81, 2.38, 22.27], [3.2, 3.36, 23.14], [4.81, 1.06, 23.82], [3.21, 9.45, 24.66], [4.8, 4.03, 25.66], [3.2, 6.48, 6.96], [4.81, 7.07, 7.99], [3.2, 8.18, 8.85], [4.81, 5.72, 9.51], [3.2, 4.76, 10.4], [4.81, 8.57, 11.3], [3.2, 6.2, 11.86], [4.81, 7.13, 12.77], [3.2, 8.05, 13.69], [4.81, 5.68, 14.22], [3.2, 4.75, 15.14], [4.81, 8.58, 16.07], [3.2, 6.2, 16.6], [4.81, 7.13, 17.52], [3.2, 8.05, 18.44], [4.81, 5.68, 18.97], [3.2, 4.75, 19.9], [4.81, 8.57, 20.81], [3.21, 6.19, 21.37], [4.81, 7.13, 22.27], [3.2, 8.11, 23.15], [4.81, 5.81, 23.83], [3.21, 4.69, 24.66], [4.8, 8.81, 25.68], [1.28, 1.01, 53.5], [5.38, 2.87, 53.51], [5.47, 5.1, 51.92], [1.2, 3.51, 50.9], [4.4, 3.51, 49.97], [0.13, 1.93, 48.96], [0.2, 4.12, 47.36], [2.2, 2.91, 47.35], [4.38, 3.41, 44.09], [6.38, 2.18, 44.1], [0.04, 4.37, 42.5], [2.18, 2.78, 41.49], [5.38, 2.79, 40.55], [1.11, 1.2, 39.55], [1.17, 3.4, 37.95], [5.31, 5.35, 37.94], [5.36, 2.68, 34.69], [0.95, 1.45, 34.69], [1.02, 3.64, 33.09], [5.29, 5.22, 32.08], [6.36, 2.06, 31.14], [4.22, 3.64, 30.12], [2.16, 2.7, 28.57], [6.29, 4.6, 28.56], [3.42, 4.18, 53.5], [1.1, 6.04, 53.51], [1.19, 8.27, 51.92], [3.33, 6.68, 50.9], [0.13, 6.68, 49.97], [2.26, 5.1, 48.96], [2.33, 7.29, 47.36], [4.33, 6.08, 47.35], [0.11, 6.57, 44.09], [2.11, 5.35, 44.1], [2.18, 7.54, 42.5], [4.32, 5.95, 41.49], [1.11, 5.96, 40.55], [3.24, 4.37, 39.55], [3.31, 6.57, 37.95], [1.04, 8.52, 37.94], [1.09, 5.85, 34.69], [3.09, 4.62, 34.69], [3.16, 6.81, 33.09], [1.02, 8.4, 32.1], [2.09, 5.23, 31.15], [6.36, 6.82, 30.15], [4.31, 5.87, 28.52], [2.01, 7.74, 28.59], [5.56, 7.35, 53.5], [3.24, 9.2, 53.51], [3.33, 1.93, 51.92], [5.47, 0.34, 50.9], [2.27, 0.35, 49.97], [4.4, 8.27, 48.96], [4.47, 0.96, 47.36], [0.06, 9.24, 47.35], [2.25, 0.24, 44.09], [4.25, 8.52, 44.1], [4.32, 1.2, 42.5], [0.04, 9.12, 41.49], [3.25, 9.12, 40.55], [5.38, 7.54, 39.55], [5.45, 0.23, 37.95], [3.18, 2.18, 37.94], [3.23, 9.02, 34.69], [5.22, 7.79, 34.69], [5.3, 0.48, 33.09], [3.16, 2.06, 32.08], [4.23, 8.4, 31.15], [2.1, 0.47, 30.14], [0.04, 9.04, 28.57], [4.14, 1.42, 28.49]], "largest_force_eV_per_A": 0.01}, "notes_on_the_results": {"warnings": ["In r²SCAN's narrower gaps the two crystals' bands overlap, so charge that passes between them may make the offsets too small."]}, "run_times": ["structure search with the learned potential PET-MAD and D3 (168 atoms): 309 s on 16 vCPUs (AMD EPYC).", "r²SCAN+rVV10 potentials and edges of a bulk crystal in our DFT code, 2 runs (6 to 8 atoms): 6 s each on 16 vCPUs (AMD EPYC, Intel Xeon).", "HSE06 band edges of a bulk crystal in our DFT code, 2 runs (6 to 8 atoms): 5 to 15 s each on 16 vCPUs (AMD EPYC).", "r²SCAN+rVV10 relaxation of a slab in our DFT code, 3 runs (72 to 168 atoms): 69 to 851 s each on 16 vCPUs (AMD EPYC, Intel Xeon).", "r²SCAN+rVV10 single point of a slab in our DFT code, 3 runs (72 to 168 atoms): 48 to 366 s each on 16 vCPUs (AMD EPYC, Intel Xeon)."]}